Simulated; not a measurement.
{"series": "Planar faults in rock-salt ZrC", "what_changes": "the fault or slip", "about": "These values are gathered from the members' own records, and the series may have further members that aren't given here. A pair of members is compared in the methods that have both. The methods disagree on it if two put it in opposite orders, each by more than any stated margin, and it's otherwise too close to tell if one is within that margin. Signs are counted likewise. A percentage is null where the mean size is within the margin. Agreement between methods doesn't show that they're right.", "quantities": [{"quantity": "the fault's energy, in mJ/m²", "methods_and_checks": ["r²SCAN relaxed a member in the DFT code, with plane waves and PAW, and any other functional is a single point on that structure, scaled to its own volume but for HSE06 and TASK. Boundaries of this sort haven't been checked against measurements."], "members": [{"member": "coherent twin boundary through the anions on (1 1 1)", "r2SCAN": 1893.0, "PBEsol": 1966.0, "RPBE": 1771.0, "LDA": 2034.0}, {"member": "coherent twin boundary through the cations on (1 1 1)", "r2SCAN": 778.0, "PBEsol": 701.0, "RPBE": 694.0, "LDA": 712.0}], "agreement": {"margin": 2.0, "all methods": {"on_each_member's_sign": {"agree": 2, "disagree": 0}, "on_each_pair's_order": {"agree": 1, "disagree": 0}}, "PBEsol against r2SCAN": {"on_each_member's_sign": {"agree": 2, "disagree": 0}, "on_each_pair's_order": {"agree": 1, "disagree": 0}, "mean_difference": -2.0, "mean_absolute_difference_as_percent_of_the_mean_size": 5.6, "mean_absolute_difference_in_changes_between_members_as_percent_of_their_mean_size": 13.5}, "RPBE against r2SCAN": {"on_each_member's_sign": {"agree": 2, "disagree": 0}, "on_each_pair's_order": {"agree": 1, "disagree": 0}, "mean_difference": -103.0, "mean_absolute_difference_as_percent_of_the_mean_size": 7.7, "mean_absolute_difference_in_changes_between_members_as_percent_of_their_mean_size": 3.4}, "LDA against r2SCAN": {"on_each_member's_sign": {"agree": 2, "disagree": 0}, "on_each_pair's_order": {"agree": 1, "disagree": 0}, "mean_difference": 37.5, "mean_absolute_difference_as_percent_of_the_mean_size": 7.7, "mean_absolute_difference_in_changes_between_members_as_percent_of_their_mean_size": 18.6}}}]}